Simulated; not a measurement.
{"series": "Adsorption of the chlorosilanes on hydroxylated bixbyite Y₂O₃(111), with 3.1 bridging OH per nm², beyond DFT", "what_changes": "the number of Cl", "about": "These values are gathered from the members' own records, and the series may have further members that aren't given here. A pair of members is compared in the methods that have both. The methods disagree on it if two put it in opposite orders, each by more than any stated margin, and it's otherwise too close to tell if one is within that margin. Signs are counted likewise. A percentage is null where the mean size is within the margin. Agreement between methods doesn't show that they're right.", "quantities": [{"quantity": "adsorption energy, in eV", "methods_and_checks": ["Plane-wave PAW DFT, with one adsorbate in a periodic slab's cell. A learned potential proposed the poses, r²SCAN+rVV10 relaxed the best, and the other functionals took its lowest structure, which they relaxed again on metals and left as it was elsewhere, so another form may be lower in them. Each value is for the lowest structure found in which the adsorbate stays whole, counted from the clean slab and the free adsorbate, and is negative for binding. A member that reacted in every start, or in effect in its lowest structure, is missing. Reactions weren't searched for and no barrier was calculated, so a member with no remark on a lower product may be only metastable too. Members can also differ in their cell, as each one's coverage shows, and unlike surfaces in their slab's thickness and in how fully they're ended. The methods beyond DFT are single points on r²SCAN+rVV10's structures. The RPA takes the whole slab and PBEsol's orbitals, and rSE adds renormalised single excitations. A CCSD(T)-corrected value is RPA+rSE's on the slab, or failing that r²SCAN+rVV10's, plus CCSD(T)'s difference from it on a capped cluster."], "members": [{"member": "SiH4", "note": "0.5 per nm²; Si bonded to the surface's O at 1.78 Å; in r²SCAN+rVV10 its class is unchecked against measurements; in RPA+rSE its class is unchecked against measurements", "RPA+rSE": -0.76, "RPA": -0.62, "r²SCAN+rVV10": -0.89, "rev-vdW-DF2": -0.64, "RPBE-D3": -0.49, "HSE06-D3": -1.04, "ωB97M-V": -0.88}, {"member": "SiCl4", "note": "0.5 per nm²; Si bonded to the surface's O at 1.63 Å, hydrogen-bonded; the search also met a lower product of a reaction, at -4.20 eV in r²SCAN+rVV10; in r²SCAN+rVV10 its class is unchecked against measurements; in RPA+rSE its class is unchecked against measurements", "RPA+rSE": -1.94, "RPA": -1.76, "r²SCAN+rVV10": -2.07, "rev-vdW-DF2": -1.8, "RPBE-D3": -1.63, "HSE06-D3": -2.38, "ωB97M-V": -2.11}], "agreement": {"margin": 0.05, "all methods": {"on_each_member's_sign": {"agree": 2, "disagree": 0}, "on_each_pair's_order": {"agree": 1, "disagree": 0}}, "RPA against RPA+rSE": {"on_each_member's_sign": {"agree": 2, "disagree": 0}, "on_each_pair's_order": {"agree": 1, "disagree": 0}, "mean_difference": 0.16, "mean_absolute_difference_as_percent_of_the_mean_size": 11.9, "mean_absolute_difference_in_changes_between_members_as_percent_of_their_mean_size": 3.4}, "r²SCAN+rVV10 against RPA+rSE": {"on_each_member's_sign": {"agree": 2, "disagree": 0}, "on_each_pair's_order": {"agree": 1, "disagree": 0}, "mean_difference": -0.13, "mean_absolute_difference_as_percent_of_the_mean_size": 9.6, "mean_absolute_difference_in_changes_between_members_as_percent_of_their_mean_size": 0.0}, "rev-vdW-DF2 against RPA+rSE": {"on_each_member's_sign": {"agree": 2, "disagree": 0}, "on_each_pair's_order": {"agree": 1, "disagree": 0}, "mean_difference": 0.13, "mean_absolute_difference_as_percent_of_the_mean_size": 9.6, "mean_absolute_difference_in_changes_between_members_as_percent_of_their_mean_size": 1.7}, "RPBE-D3 against RPA+rSE": {"on_each_member's_sign": {"agree": 2, "disagree": 0}, "on_each_pair's_order": {"agree": 1, "disagree": 0}, "mean_difference": 0.29, "mean_absolute_difference_as_percent_of_the_mean_size": 21.5, "mean_absolute_difference_in_changes_between_members_as_percent_of_their_mean_size": 3.4}, "HSE06-D3 against RPA+rSE": {"on_each_member's_sign": {"agree": 2, "disagree": 0}, "on_each_pair's_order": {"agree": 1, "disagree": 0}, "mean_difference": -0.36, "mean_absolute_difference_as_percent_of_the_mean_size": 26.7, "mean_absolute_difference_in_changes_between_members_as_percent_of_their_mean_size": 13.6}, "ωB97M-V against RPA+rSE": {"on_each_member's_sign": {"agree": 2, "disagree": 0}, "on_each_pair's_order": {"agree": 1, "disagree": 0}, "mean_difference": -0.145, "mean_absolute_difference_as_percent_of_the_mean_size": 10.7, "mean_absolute_difference_in_changes_between_members_as_percent_of_their_mean_size": 4.2}}}]}